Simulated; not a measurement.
{"material": "R-3m PdCoO₂(01-12) on F-43m BP(111)B", "family": "metals on semiconductors and insulators", "design": {"substrate": "BP", "film": "PdCoO2", "fit": 1}, "method": "One abrupt interface between two stoichiometric slabs in vacuum, at 0 K, with the film strained to the substrate. Indices are on the axes of each space group's standard setting. Each crystal was relaxed beforehand in r²SCAN+rVV10 in VASP. The learned potential PET-MAD ranked its faces and endings, and with D3 chose the arrangement, and but for magnetic metals and some other magnets set the film's thinning and inner displacements and each slab's far face, which DFT holds as they are. r²SCAN+rVV10 in our DFT code (PAW, 480 eV, dipole correction) relaxed up to 6 Å on each side of the interface, and the same atoms of each slab alone, for up to three pairs of endings. The values are those of the pair with the highest work of separation less the cost of its two cuts, which is the potential's less what the bare slabs gain in DFT. Band edges are those of the unstrained bulk crystals in HSE06, plus any spin–orbit shift from r²SCAN in VASP, lined up by the atoms' potentials in each slab's middle, and followed to the interface along any field there.", "check_against_measurements": {"summary": "The barriers were compared with published measurements on 249 pairs, whatever face was measured and with a pair's two barriers related by its measured gap, and were 0.45 eV off for electrons and 0.53 for holes (root mean square), with the largest misses on wide gaps. Their differences between two substrates under one metal beat predicting none, though for electrons only narrowly without the gaps of over 5 eV, but those between two metals on one substrate didn't: they were 0.44 eV off against 0.38, though 70% of those measured at 0.2 eV or more had the right sign. The works were compared with those of 62 pairs, mostly from liquid drops on ceramics or glass and then raised by 28% (the median by which the solid metals' calculated surface energies exceed their liquids' measured surface tensions), and were 0.76 J/m² too high on average, most of all on nitrides, SiC and diamond, and their differences were worse than predicting none (1.04 against 0.54 J/m²). The dipole is unchecked. Where two metals' barriers were calculated to differ by 0.65 eV or more, the measured difference was typically a third of that, so a ranking of metals is the calculation's, and may not hold in real contacts. The 25 electron barriers that were calculated at 0.6 eV or less, with 1.5 eV or more for holes, were 0.5 eV too low on average. About a fifth of the library was added after this comparison: most of its magnets, ordered alloys and semimetals, every crystal of over 24 atoms, and those with Pr, Nd or a noble gas. Eleven electron barriers with those metals, seven of them Cr's, were then 0.77 eV off, or 0.43 without Cr on BN, which was 2.2 eV too low. Three more were stopped unfinished.", "properties": {"electron barrier": {"bar": "missed, with an error in a change of substrate of 0.63 eV, against a bar of 0.40 and 1.31 for predicting no change", "least_change_taken_as_resolved": "0.65 eV"}, "hole barrier": {"bar": "missed, with an error in a change of substrate of 0.80 eV, against a bar of 0.40 and 1.71 for predicting no change", "least_change_taken_as_resolved": "0.8 eV"}}, "failed": {"a barrier's change between two metals on one substrate": "an error of 0.44 eV, against a bar of 0.40 and 0.38 for predicting no change", "work of separation": "an error in a change of 1.04 J/m², against a bar of 0.45 and 0.54 for predicting no change"}}, "warnings": ["Nothing tests how far the two crystals would react in time, or whether this interface could be grown. Other faces, endings or oxygen contents can give very different values."], "caution": "Some of these results are doubtful; see the notes after them.", "substrate": {"formula": "BP", "space_group": "F-43m", "lattice_lengths_A": [4.527, 4.527, 4.527], "face": "(111)B", "cells_in_the_ending": 4, "outer_planes_before_relaxing": "B, P₄ at 2.0 Å, B₄ at 2.6 Å", "on_the_relaxed_bare_face": "each element's outermost atom lies at a depth of 0.0 Å for B and 0.5 Å for P", "hse06_gap_eV": 1.95, "r2scan_rvv10_gap_without_spin_orbit_coupling_eV": 1.38, "spin_orbit_coupling_included": false, "bare_ionisation_energy_eV": 5.73, "bare_electron_affinity_eV": 3.78}, "film": {"formula": "PdCoO2", "space_group": "R-3m", "lattice_lengths_A": [2.817, 2.817, 17.74], "face": "(01-12)", "cells_in_the_ending": 1, "outer_planes_before_relaxing": "O, PdCo at 0.5 Å, O at 1.1 Å, O at 2.4 Å", "on_the_relaxed_bare_face": "each element's outermost atom lies at a depth of 0.0 Å for O, 0.5 Å for Co and 0.5 Å for Pd", "note": "The lattice lengths are the unstrained crystal's, and the bare levels the strained film's.", "bare_work_function_eV": 4.99}, "fit": "4 cells of PdCoO₂(01-12) on 8 of BP(111)B, with [01-1-1] along [10-1], in 71.0 Å² and 224 atoms; the film is strained by +4.4% and −1.6% in the plane and −1.0% along its normal", "values": {"electron_barrier_eV": 1.45, "hole_barrier_eV": 0.51, "work_of_separation_J_per_m2": 2.56, "shortest_distance_across_A": 1.41, "interface_dipole_eV": -0.23}, "standard_errors": {"electron_barrier_eV": 0.07, "hole_barrier_eV": 0.07, "interface_dipole_eV": 0.07}, "definitions": {"electron_barrier_eV": "The substrate's conduction edge less the Fermi level.", "hole_barrier_eV": "The Fermi level less the substrate's valence edge.", "work_of_separation_J_per_m2": "The energy to part the interface into two relaxed slabs, with the film still strained.", "shortest_distance_across_A": "The shortest distance between an atom of the substrate and one of the film.", "interface_dipole_eV": "How far joining raises the film's levels against the substrate's, from where a common vacuum level puts them.", "standard_errors": "Rough allowances for tied endings, a field in a slab, charge in r²SCAN's bands or a semimetal's gap on the k-mesh. They aren't statistical, and leave out the method's own error."}, "search": ["the learned potential PET-MAD, with D3's dispersion, relaxed 32 placings of 2 pairs of endings, and has a work of separation of 2.55 J/m² for this one", "BP(111)B is made neutral by a partly filled outer plane, and ends, before relaxing and in 4 cells of its face, in B, P₄ at 2.0 Å, B₄ at 2.6 Å", "PdCoO₂ ends, before relaxing and in one cell of its face, in O, PdCo at 0.5 Å, O at 1.1 Å, O at 2.4 Å"], "other_endings": ["in the same DFT with BP ending in P₃, B₄ at 0.7 Å, P₄ at 2.6 Å, which ranks 0.81 J/m² behind: electron barrier 1.21 eV, hole barrier 0.74 eV, dipole −0.72 eV and work of separation 1.74 J/m², with a bare ionisation energy of 6.44 eV for BP and O–P nearest across (its joined cell's furthest atom, of B, moved 0.76 Å; less sure, for a field in a slab and states deep in a bare slab's gap)"], "bonding": "shortest distance across 1.41 Å (O–B, the film's atom first); contacts within 1.17 times their covalent radii and 0.7 Å of both atoms' shortest: O–B 5.6 per nm² at 1.41–1.47 Å, Co–B 1.4 per nm² at 2.03 Å, Co–P 5.6 per nm² at 2.21–2.52 Å, Pd–P 4.2 per nm² at 2.52–2.82 Å", "structure": {"cell_A": [[6.402, 0.0, 0.0], [0.0, 11.089, 0.0], [0.0, 0.0, 48.0]], "symbols": "B B B P P P P B B B B P P P P B B B B P P P P B B B B P P P P B B B B P P P P B B B B P P P P B B B B P P P P B B B B P P P P B B B B P P P P B B B B P P P P B B B B P P P P B B B B P P P P B B B B P P P P B B B B P P P P B B B B P P P P B B B B P P P P B B B B P P P P B B B B P P P P B O Co Pd O O Co Pd O O Co Pd O O Co Pd O O Co Pd O O Co Pd O O Co Pd O O Co Pd O O Co Pd O O Co Pd O O Co Pd O O Co Pd O O Co Pd O O Co Pd O O Co Pd O O Co Pd O O Co Pd O O Co Pd O O Co Pd O O Co Pd O", "substrate_atoms": 144, "positions_from_the_learned_potential_A": [[4.85, 2.75, 7.37], [0.0, 0.06, 7.37], [1.55, 2.75, 7.37], [1.67, 0.9, 7.55], [6.4, 3.78, 7.55], [4.74, 0.89, 7.55], [3.2, 3.7, 7.6], [0.0, 3.71, 9.59], [1.61, 0.92, 9.59], [3.2, 3.7, 9.64], [4.8, 0.92, 9.59], [3.2, 1.84, 10.25], [1.6, 4.63, 10.25], [0.0, 1.85, 10.24], [4.81, 4.62, 10.25], [1.6, 4.62, 12.21], [3.2, 1.85, 12.21], [4.8, 4.62, 12.21], [0.0, 1.85, 12.21], [4.8, 2.77, 12.86], [0.0, 0.0, 12.86], [1.6, 2.77, 12.86], [3.2, 0.0, 12.86], [0.0, 0.0, 14.82], [4.8, 2.77, 14.82], [3.2, 0.0, 14.82], [1.6, 2.77, 14.82], [0.0, 3.7, 15.48], [1.6, 0.92, 15.48], [3.2, 3.7, 15.48], [4.8, 0.92, 15.48], [1.6, 0.92, 17.44], [6.4, 3.7, 17.44], [4.8, 0.92, 17.44], [3.2, 3.7, 17.44], [1.6, 4.62, 18.09], [3.2, 1.85, 18.09], [4.8, 4.62, 18.09], [0.0, 1.85, 18.09], [3.2, 1.85, 20.05], [1.6, 4.62, 20.05], [0.0, 1.85, 20.05], [4.8, 4.62, 20.05], [0.0, 0.0, 20.7], [4.8, 2.77, 20.7], [3.2, 0.0, 20.7], [1.6, 2.77, 20.7], [4.8, 2.77, 22.66], [0.0, 0.0, 22.66], [1.6, 2.77, 22.66], [3.2, 0.0, 22.66], [1.6, 0.92, 23.32], [6.4, 3.7, 23.32], [4.8, 0.92, 23.32], [3.2, 3.7, 23.32], [6.39, 3.7, 25.28], [1.61, 0.92, 25.27], [3.2, 3.69, 25.28], [4.81, 0.9, 25.25], [3.24, 1.82, 25.94], [1.6, 4.65, 25.91], [6.39, 1.84, 25.88], [4.78, 4.62, 25.95], [1.58, 4.67, 27.86], [3.3, 1.81, 27.92], [4.77, 4.6, 27.92], [6.4, 1.84, 27.8], [4.9, 2.77, 28.63], [6.34, 0.02, 28.53], [1.65, 2.77, 28.26], [3.18, 11.03, 28.62], [1.42, 2.79, 30.1], [1.65, 8.3, 7.37], [3.2, 5.6, 7.37], [4.75, 8.3, 7.37], [4.87, 6.44, 7.55], [3.2, 9.32, 7.55], [1.53, 6.44, 7.55], [6.4, 9.25, 7.6], [3.2, 9.25, 9.59], [4.81, 6.47, 9.59], [0.0, 9.24, 9.64], [1.6, 6.47, 9.59], [0.0, 7.39, 10.25], [4.8, 10.17, 10.25], [3.21, 7.39, 10.24], [1.61, 10.17, 10.25], [4.8, 10.16, 12.21], [6.4, 7.39, 12.21], [1.6, 10.16, 12.21], [3.2, 7.39, 12.21], [1.6, 8.32, 12.86], [3.2, 5.54, 12.86], [4.8, 8.32, 12.86], [6.4, 5.54, 12.86], [3.2, 5.54, 14.82], [1.6, 8.32, 14.82], [6.4, 5.54, 14.82], [4.8, 8.32, 14.82], [3.2, 9.24, 15.48], [4.8, 6.47, 15.48], [0.0, 9.24, 15.48], [1.6, 6.47, 15.48], [4.8, 6.47, 17.44], [3.2, 9.24, 17.44], [1.6, 6.47, 17.44], [6.4, 9.24, 17.44], [4.8, 10.16, 18.09], [0.0, 7.39, 18.09], [1.6, 10.16, 18.09], [3.2, 7.39, 18.09], [0.0, 7.39, 20.05], [4.8, 10.16, 20.05], [3.2, 7.39, 20.05], [1.6, 10.16, 20.05], [3.2, 5.54, 20.7], [1.6, 8.32, 20.7], [6.4, 5.54, 20.7], [4.8, 8.32, 20.7], [1.6, 8.32, 22.66], [3.2, 5.54, 22.66], [4.8, 8.32, 22.66], [6.4, 5.54, 22.66], [4.8, 6.47, 23.32], [3.2, 9.24, 23.32], [1.6, 6.47, 23.32], [0.0, 9.24, 23.32], [3.19, 9.24, 25.29], [4.78, 6.46, 25.28], [6.39, 9.24, 25.27], [1.6, 6.48, 25.27], [6.39, 7.39, 25.91], [4.79, 10.15, 25.93], [3.2, 7.4, 25.98], [1.59, 10.17, 25.94], [4.78, 10.15, 27.9], [6.38, 7.37, 27.83], [1.56, 10.18, 27.9], [3.18, 7.4, 27.99], [1.53, 8.33, 28.54], [3.18, 5.52, 28.65], [4.85, 8.31, 28.58], [6.33, 5.55, 28.53], [5.38, 8.35, 30.56], [1.85, 1.41, 40.63], [2.95, 0.03, 40.14], [6.31, 1.42, 40.13], [4.25, 1.41, 39.78], [2.65, 0.03, 38.34], [3.87, 1.42, 37.89], [0.65, 0.03, 37.85], [5.07, 0.03, 37.39], [3.43, 1.42, 36.05], [4.64, 0.03, 35.55], [1.43, 1.42, 35.55], [5.84, 1.42, 35.08], [4.21, 11.06, 33.72], [5.38, 1.39, 33.26], [2.2, 0.01, 33.3], [0.2, 0.05, 32.78], [4.88, 1.33, 31.44], [6.24, 0.07, 30.86], [2.95, 1.46, 31.08], [0.93, 1.6, 30.67], [1.85, 4.19, 40.63], [2.95, 2.8, 40.14], [6.31, 4.19, 40.13], [4.25, 4.19, 39.78], [2.65, 2.8, 38.34], [3.87, 4.19, 37.89], [0.65, 2.81, 37.85], [5.07, 2.8, 37.39], [3.43, 4.19, 36.05], [4.64, 2.81, 35.55], [1.43, 4.19, 35.55], [5.84, 4.19, 35.07], [4.16, 2.81, 33.74], [5.37, 4.22, 33.26], [2.16, 2.82, 33.3], [0.12, 2.81, 32.8], [4.88, 4.27, 31.42], [5.84, 2.8, 30.98], [2.95, 4.17, 31.02], [0.92, 3.98, 30.66], [1.85, 6.96, 40.63], [2.95, 5.57, 40.14], [6.31, 6.96, 40.13], [4.25, 6.96, 39.78], [2.65, 5.58, 38.34], [3.87, 6.96, 37.89], [0.65, 5.58, 37.85], [5.07, 5.58, 37.39], [3.43, 6.96, 36.05], [4.64, 5.58, 35.55], [1.43, 6.96, 35.55], [5.85, 6.97, 35.04], [4.21, 5.64, 33.72], [5.5, 7.0, 33.2], [2.2, 5.6, 33.3], [0.21, 5.57, 32.77], [5.1, 7.09, 31.25], [6.25, 5.54, 30.85], [3.09, 6.76, 30.94], [1.21, 6.62, 30.49], [1.85, 9.73, 40.63], [2.95, 8.35, 40.14], [6.31, 9.74, 40.13], [4.25, 9.73, 39.78], [2.65, 8.35, 38.34], [3.87, 9.73, 37.89], [0.65, 8.35, 37.85], [5.07, 8.35, 37.39], [3.43, 9.74, 36.05], [4.64, 8.35, 35.55], [1.43, 9.73, 35.55], [5.85, 9.73, 35.04], [4.28, 8.35, 33.68], [5.5, 9.7, 33.19], [2.32, 8.35, 33.19], [0.37, 8.34, 32.69], [5.1, 9.61, 31.23], [1.02, 8.33, 30.7], [3.11, 9.96, 30.91], [1.2, 10.04, 30.66]], "relaxed_positions_A": [[4.85, 2.75, 7.37], [0.0, 0.06, 7.37], [1.55, 2.75, 7.37], [1.67, 0.9, 7.55], [6.4, 3.78, 7.55], [4.74, 0.89, 7.55], [3.2, 3.7, 7.6], [0.0, 3.71, 9.59], [1.61, 0.92, 9.59], [3.2, 3.7, 9.64], [4.8, 0.92, 9.59], [3.2, 1.84, 10.25], [1.6, 4.63, 10.25], [0.0, 1.85, 10.24], [4.81, 4.62, 10.25], [1.6, 4.62, 12.21], [3.2, 1.85, 12.21], [4.8, 4.62, 12.21], [0.0, 1.85, 12.21], [4.8, 2.77, 12.86], [0.0, 0.0, 12.86], [1.6, 2.77, 12.86], [3.2, 0.0, 12.86], [0.0, 0.0, 14.82], [4.8, 2.77, 14.82], [3.2, 0.0, 14.82], [1.6, 2.77, 14.82], [0.0, 3.7, 15.48], [1.6, 0.92, 15.48], [3.2, 3.7, 15.48], [4.8, 0.92, 15.48], [1.6, 0.92, 17.44], [6.4, 3.7, 17.44], [4.8, 0.92, 17.44], [3.2, 3.7, 17.44], [1.6, 4.62, 18.09], [3.2, 1.85, 18.09], [4.8, 4.62, 18.09], [0.0, 1.85, 18.09], [3.2, 1.85, 20.05], [1.6, 4.62, 20.05], [0.0, 1.85, 20.05], [4.8, 4.62, 20.05], [0.0, 0.0, 20.7], [4.8, 2.77, 20.7], [3.2, 0.0, 20.7], [1.6, 2.77, 20.7], [4.8, 2.77, 22.66], [0.0, 0.0, 22.66], [1.6, 2.77, 22.66], [3.2, 0.0, 22.66], [1.6, 0.92, 23.32], [6.4, 3.7, 23.32], [4.8, 0.92, 23.32], [3.2, 3.7, 23.32], [6.4, 3.71, 25.28], [1.62, 0.92, 25.28], [3.2, 3.69, 25.29], [4.81, 0.91, 25.25], [3.25, 1.83, 25.94], [1.6, 4.65, 25.92], [6.4, 1.84, 25.89], [4.79, 4.62, 25.95], [1.59, 4.67, 27.88], [3.31, 1.81, 27.94], [4.78, 4.61, 27.94], [6.41, 1.84, 27.81], [4.92, 2.78, 28.65], [6.35, 0.03, 28.55], [1.67, 2.77, 28.28], [3.19, 11.03, 28.62], [1.43, 2.79, 30.1], [1.65, 8.3, 7.37], [3.2, 5.6, 7.37], [4.75, 8.3, 7.37], [4.87, 6.44, 7.55], [3.2, 9.32, 7.55], [1.53, 6.44, 7.55], [6.4, 9.25, 7.6], [3.2, 9.25, 9.59], [4.81, 6.47, 9.59], [0.0, 9.24, 9.64], [1.6, 6.47, 9.59], [0.0, 7.39, 10.25], [4.8, 10.17, 10.25], [3.21, 7.39, 10.24], [1.61, 10.17, 10.25], [4.8, 10.16, 12.21], [6.4, 7.39, 12.21], [1.6, 10.16, 12.21], [3.2, 7.39, 12.21], [1.6, 8.32, 12.86], [3.2, 5.54, 12.86], [4.8, 8.32, 12.86], [6.4, 5.54, 12.86], [3.2, 5.54, 14.82], [1.6, 8.32, 14.82], [6.4, 5.54, 14.82], [4.8, 8.32, 14.82], [3.2, 9.24, 15.48], [4.8, 6.47, 15.48], [0.0, 9.24, 15.48], [1.6, 6.47, 15.48], [4.8, 6.47, 17.44], [3.2, 9.24, 17.44], [1.6, 6.47, 17.44], [6.4, 9.24, 17.44], [4.8, 10.16, 18.09], [0.0, 7.39, 18.09], [1.6, 10.16, 18.09], [3.2, 7.39, 18.09], [0.0, 7.39, 20.05], [4.8, 10.16, 20.05], [3.2, 7.39, 20.05], [1.6, 10.16, 20.05], [3.2, 5.54, 20.7], [1.6, 8.32, 20.7], [6.4, 5.54, 20.7], [4.8, 8.32, 20.7], [1.6, 8.32, 22.66], [3.2, 5.54, 22.66], [4.8, 8.32, 22.66], [6.4, 5.54, 22.66], [4.8, 6.47, 23.32], [3.2, 9.24, 23.32], [1.6, 6.47, 23.32], [0.0, 9.24, 23.32], [3.19, 9.24, 25.29], [4.79, 6.46, 25.28], [6.4, 9.24, 25.28], [1.61, 6.48, 25.27], [6.39, 7.38, 25.91], [4.79, 10.16, 25.94], [3.2, 7.4, 25.97], [1.59, 10.17, 25.95], [4.79, 10.16, 27.92], [6.39, 7.37, 27.85], [1.56, 10.18, 27.92], [3.2, 7.4, 27.98], [1.54, 8.33, 28.54], [3.19, 5.54, 28.63], [4.85, 8.32, 28.6], [6.34, 5.55, 28.55], [5.4, 8.34, 30.58], [1.88, 1.41, 40.66], [2.98, 0.02, 40.18], [6.34, 1.41, 40.16], [4.28, 1.41, 39.81], [2.68, 0.03, 38.37], [3.9, 1.41, 37.92], [0.68, 0.03, 37.88], [5.1, 0.03, 37.43], [3.46, 1.41, 36.08], [4.67, 0.03, 35.59], [1.47, 1.41, 35.59], [5.87, 1.42, 35.12], [4.23, 11.06, 33.76], [5.4, 1.39, 33.3], [2.21, 0.0, 33.35], [0.22, 0.04, 32.82], [4.9, 1.32, 31.48], [6.25, 0.07, 30.85], [2.97, 1.45, 31.12], [0.96, 1.6, 30.69], [1.88, 4.18, 40.66], [2.98, 2.8, 40.18], [6.34, 4.19, 40.16], [4.28, 4.18, 39.81], [2.68, 2.8, 38.37], [3.9, 4.18, 37.92], [0.68, 2.8, 37.88], [5.1, 2.8, 37.43], [3.46, 4.19, 36.08], [4.67, 2.8, 35.59], [1.47, 4.18, 35.59], [5.87, 4.19, 35.11], [4.18, 2.8, 33.77], [5.4, 4.21, 33.29], [2.17, 2.81, 33.34], [0.14, 2.8, 32.83], [4.9, 4.28, 31.46], [5.85, 2.79, 30.99], [2.98, 4.13, 31.07], [0.96, 3.99, 30.68], [1.88, 6.95, 40.66], [2.98, 5.57, 40.18], [6.34, 6.96, 40.16], [4.28, 6.95, 39.81], [2.68, 5.57, 38.37], [3.9, 6.96, 37.92], [0.68, 5.57, 37.88], [5.1, 5.57, 37.43], [3.46, 6.96, 36.08], [4.67, 5.57, 35.59], [1.47, 6.96, 35.59], [5.88, 6.96, 35.08], [4.23, 5.62, 33.76], [5.51, 6.99, 33.22], [2.21, 5.59, 33.34], [0.23, 5.56, 32.81], [5.11, 7.08, 31.27], [6.26, 5.53, 30.84], [3.11, 6.7, 30.94], [1.22, 6.61, 30.51], [1.88, 9.73, 40.66], [2.98, 8.34, 40.18], [6.34, 9.73, 40.16], [4.28, 9.73, 39.81], [2.68, 8.34, 38.37], [3.9, 9.73, 37.92], [0.68, 8.35, 37.88], [5.1, 8.34, 37.43], [3.46, 9.73, 36.08], [4.67, 8.35, 35.59], [1.47, 9.73, 35.59], [5.88, 9.73, 35.08], [4.29, 8.34, 33.72], [5.51, 9.7, 33.22], [2.31, 8.34, 33.25], [0.36, 8.34, 32.73], [5.1, 9.61, 31.26], [1.03, 8.33, 30.69], [3.11, 9.97, 30.9], [1.2, 10.04, 30.68]], "largest_force_eV_per_A": 0.026}, "notes_on_the_results": {"known_limit": "Against measurements of liquid metals on crystals with a gap, this method's works of separation did worse than predicting no change. They are those of ideal, clean faces, and can be many times the measured ones, above all on diamond, SiC and nitrides. Our DFT code often warns that a k-mesh, which is shifted off Γ, lacks the crystal's symmetry. For 107 bulk crystals with that warning, the HSE06 gaps were within 0.1 eV of VASP's. Its effect on the slabs is untested. ", "warnings": ["The slab of BP carries a field, by which its levels are put 0.45 eV higher at the interface than in its middle. The values are less sure for that.", "Alone, the slab of BP has states deep in its gap, as a face that isn't fully reconstructed does. Its bare levels, the dipole and the work may therefore be far from a real surface's, and so may the line-up where the crystals hardly bond.", "The joined cell has rearranged, moving an atom of Co in PdCoO₂ by 1.4 Å, and another search could end elsewhere.", "Alone, the slab of BP has rearranged, moving an atom of B by 2.2 Å. Its bare levels are that slab's, and the work is measured against it."]}, "run_times": ["structure search with the learned potential PET-MAD and D3 (224 atoms): 795 s on 16 vCPUs (AMD EPYC).", "r²SCAN+rVV10 potentials and edges of a bulk crystal in our DFT code (2 atoms): 6 s on 16 vCPUs (Intel Xeon).", "HSE06 band edges of a bulk crystal in our DFT code (2 atoms): 7 s on 16 vCPUs (Intel Xeon).", "r²SCAN+rVV10 relaxation of a slab in our DFT code, 5 runs (80 to 224 atoms): 97 to 2,389 s each on 16 vCPUs (AMD EPYC, Intel Xeon).", "r²SCAN+rVV10 single point of a slab in our DFT code, 2 runs (224 atoms): 292 to 414 s each on 60 vCPUs (AMD EPYC, Intel Xeon).", "r²SCAN+rVV10 single point of a slab in our DFT code, 3 runs (80 to 144 atoms): 128 to 218 s each on 16 vCPUs (AMD EPYC, Intel Xeon)."]}